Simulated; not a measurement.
{"series": "Core-level shifts of the host's atoms around a guest on a site of Zn next to Mg on a site of Zn in wurtzite ZnO", "what_changes": "the guest and the charge, and with them at times the shape or the kind of site", "about": "These values are gathered from the members' own records, and the series may have further members that aren't given here. A pair of members is compared in the methods that have both. The methods disagree on it if two put it in opposite orders, each by more than any stated margin, and it's otherwise too close to tell if one is within that margin. Signs are counted likewise. A percentage is null where the mean size is within the margin. Agreement between methods doesn't show that they're right.", "quantities": [{"quantity": "the O 1s shift of any O that is bonded to H, or else of the defect's own O, or else of the one whose bonds it changes most, or if our count of bonds finds none, of the one within 5.5 Å that has the largest initial-state shift, against its own site in the perfect crystal (or, if it's on none, the mean of the sites), in eV", "methods_and_checks": ["Each is a ΔSCF shift in VASP, with a whole core hole, on r²SCAN's structure in a cell of 140 sites, and is positive for a higher binding energy. A small v is a vacancy. This method missed its lab check: r²SCAN's shifts of hosts' atoms were a mean 56% off those measured for the same bonds at surfaces, at interfaces and in films, mostly too large at charged defects and too small at neutral ones, and its shifts of guests were 89% off. That of Si–H in silicon had the wrong sign, and no metal's line was checked."], "members": [{"member": "Ag_Zn–Mg_Zn(-1)", "note": "The O is on or near a site of its own, 1.9 Å from the nearest part of the defect, and has 1 Mg at 1.91 Å, 2 Zn at 1.91 Å and 1 Ag at 2.28 Å.", "r²SCAN": -1.18, "HSE06": -1.2, "PBEsol": -1.14}, {"member": "Al_Zn–Mg_Zn(+1)", "note": "The O is on or near a site of its own, 1.8 Å from the nearest part of the defect, and has 1 Al at 1.79 Å, 1 Mg at 2.01 Å and 2 Zn at 2.05 Å.", "r²SCAN": 1.06, "HSE06": 1.1, "PBEsol": 0.94}, {"member": "Ga_Zn–Mg_Zn(+1)", "note": "The O is on or near a site of its own, 1.9 Å from the nearest part of the defect, and has 1 Ga at 1.88 Å, 1 Mg at 2.00 Å and 2 Zn at 2.03 Å.", "r²SCAN": 1.04, "HSE06": 1.1, "PBEsol": 0.94}, {"member": "In_Zn–Mg_Zn(+1)", "note": "The O is on or near a site of its own, 2.0 Å from the nearest part of the defect, and has 1 Mg at 1.99 Å, 2 Zn at 2.01 Å and 1 In at 2.06 Å.", "r²SCAN": 0.77, "HSE06": 0.85, "PBEsol": 0.68}, {"member": "Li_Zn–Mg_Zn(-1)", "note": "The O is on or near a site of its own, 1.9 Å from the nearest part of the defect, and has 1 Mg at 1.92 Å, 2 Zn at 1.92 Å and 1 Li at 1.98 Å.", "r²SCAN": -1.12, "HSE06": -1.16, "PBEsol": -1.12}, {"member": "Mg_Zn–Mg_Zn(0)", "note": "The O is on or near a site of its own, 2.0 Å from the nearest part of the defect, and has 2 Mg at 1.96 Å and 2 Zn at 1.97 Å.", "r²SCAN": -0.12, "HSE06": -0.12, "PBEsol": -0.18}], "agreement": {"margin": 0.1, "all methods": {"on_each_member's_sign": {"agree": 6, "disagree": 0}, "on_each_pair's_order": {"agree": 13, "disagree": 0, "too_close_to_tell": 2}}, "HSE06 against r²SCAN": {"on_each_member's_sign": {"agree": 6, "disagree": 0}, "on_each_pair's_order": {"agree": 13, "disagree": 0, "too_close_to_tell": 2}, "mean_difference": 0.02, "mean_absolute_difference_as_percent_of_the_mean_size": 4.5, "mean_absolute_difference_in_changes_between_members_as_percent_of_their_mean_size": 4.7}, "PBEsol against r²SCAN": {"on_each_member's_sign": {"agree": 6, "disagree": 0}, "on_each_pair's_order": {"agree": 13, "disagree": 0, "too_close_to_tell": 2}, "mean_difference": -0.055, "mean_absolute_difference_as_percent_of_the_mean_size": 7.8, "mean_absolute_difference_in_changes_between_members_as_percent_of_their_mean_size": 6.1}}}]}